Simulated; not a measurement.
{"series": "Adsorption of ammonia and the methylamines on β-Si₃N₄(0001) with 6.0 NH₂ and 6.0 NH per nm², beyond DFT", "what_changes": "the number of methyl groups", "about": "These values are gathered from the members' own records, and the series may have further members that aren't given here. A pair of members is compared in the methods that have both. The methods disagree on it if two put it in opposite orders, each by more than any stated margin, and it's otherwise too close to tell if one is within that margin. Signs are counted likewise. A percentage is null where the mean size is within the margin. Agreement between methods doesn't show that they're right.", "quantities": [{"quantity": "adsorption energy, in eV", "methods_and_checks": ["Plane-wave PAW DFT, with one adsorbate in a periodic slab's cell. A learned potential proposed the poses, r²SCAN+rVV10 relaxed the best, and the other functionals took its lowest structure, which they relaxed again on metals and left as it was elsewhere, so another form may be lower in them. Each value is for the lowest structure found in which the adsorbate stays whole, counted from the clean slab and the free adsorbate, and is negative for binding. A member that reacted in every start, or in effect in its lowest structure, is missing. Reactions weren't searched for and no barrier was calculated, so a member with no remark on a lower product may be only metastable too. Members can also differ in their cell, as each one's coverage shows, and unlike surfaces in their slab's thickness and in how fully they're ended. The methods beyond DFT are single points on r²SCAN+rVV10's structures. The RPA takes the whole slab and PBEsol's orbitals, and rSE adds renormalised single excitations. A CCSD(T)-corrected value is RPA+rSE's on the slab, or failing that r²SCAN+rVV10's, plus CCSD(T)'s difference from it on a capped cluster."], "members": [{"member": "NH3", "note": "0.7 per nm²; hydrogen-bonded; in r²SCAN+rVV10 its class is unchecked against measurements; in CCSD(T) its class is unchecked against measurements", "CCSD(T)-corrected": -0.22, "RPA+rSE": -0.26, "RPA": -0.16, "r²SCAN+rVV10": -0.3, "rev-vdW-DF2": -0.24, "RPBE-D3": -0.31, "HSE06-D3": -0.29, "ωB97M-V": -0.27}, {"member": "MeNH2", "note": "0.7 per nm²; hydrogen-bonded; in r²SCAN+rVV10 its class is unchecked against measurements; in CCSD(T) its class is unchecked against measurements", "CCSD(T)-corrected": -0.28, "RPA+rSE": -0.31, "RPA": -0.22, "r²SCAN+rVV10": -0.35, "rev-vdW-DF2": -0.29, "RPBE-D3": -0.36, "HSE06-D3": -0.34, "ωB97M-V": -0.34}, {"member": "HNMe2", "note": "0.7 per nm²; hydrogen-bonded; in r²SCAN+rVV10 its class is unchecked against measurements; in CCSD(T) its class is unchecked against measurements", "CCSD(T)-corrected": -0.34, "RPA+rSE": -0.37, "RPA": -0.27, "r²SCAN+rVV10": -0.41, "rev-vdW-DF2": -0.35, "RPBE-D3": -0.43, "HSE06-D3": -0.41, "ωB97M-V": -0.41}], "agreement": {"margin": 0.05, "all methods": {"on_each_member's_sign": {"agree": 3, "disagree": 0}, "on_each_pair's_order": {"agree": 1, "disagree": 0, "too_close_to_tell": 2}}, "RPA+rSE against CCSD(T)-corrected": {"on_each_member's_sign": {"agree": 3, "disagree": 0}, "on_each_pair's_order": {"agree": 2, "disagree": 0, "too_close_to_tell": 1}, "mean_difference": -0.0333, "mean_absolute_difference_as_percent_of_the_mean_size": 11.9, "mean_absolute_difference_in_changes_between_members_as_percent_of_their_mean_size": 8.3}, "RPA against CCSD(T)-corrected": {"on_each_member's_sign": {"agree": 3, "disagree": 0}, "on_each_pair's_order": {"agree": 2, "disagree": 0, "too_close_to_tell": 1}, "mean_difference": 0.0633, "mean_absolute_difference_as_percent_of_the_mean_size": 22.6, "mean_absolute_difference_in_changes_between_members_as_percent_of_their_mean_size": 8.3}, "r²SCAN+rVV10 against CCSD(T)-corrected": {"on_each_member's_sign": {"agree": 3, "disagree": 0}, "on_each_pair's_order": {"agree": 2, "disagree": 0, "too_close_to_tell": 1}, "mean_difference": -0.0733, "mean_absolute_difference_as_percent_of_the_mean_size": 26.2, "mean_absolute_difference_in_changes_between_members_as_percent_of_their_mean_size": 8.3}, "rev-vdW-DF2 against CCSD(T)-corrected": {"on_each_member's_sign": {"agree": 3, "disagree": 0}, "on_each_pair's_order": {"agree": 2, "disagree": 0, "too_close_to_tell": 1}, "mean_difference": -0.0133, "mean_absolute_difference_as_percent_of_the_mean_size": 4.8, "mean_absolute_difference_in_changes_between_members_as_percent_of_their_mean_size": 8.3}, "RPBE-D3 against CCSD(T)-corrected": {"on_each_member's_sign": {"agree": 3, "disagree": 0}, "on_each_pair's_order": {"agree": 2, "disagree": 0, "too_close_to_tell": 1}, "mean_difference": -0.0867, "mean_absolute_difference_as_percent_of_the_mean_size": 31.0, "mean_absolute_difference_in_changes_between_members_as_percent_of_their_mean_size": 8.3}, "HSE06-D3 against CCSD(T)-corrected": {"on_each_member's_sign": {"agree": 3, "disagree": 0}, "on_each_pair's_order": {"agree": 2, "disagree": 0, "too_close_to_tell": 1}, "mean_difference": -0.0667, "mean_absolute_difference_as_percent_of_the_mean_size": 23.8, "mean_absolute_difference_in_changes_between_members_as_percent_of_their_mean_size": 8.3}, "ωB97M-V against CCSD(T)-corrected": {"on_each_member's_sign": {"agree": 3, "disagree": 0}, "on_each_pair's_order": {"agree": 3, "disagree": 0}, "mean_difference": -0.06, "mean_absolute_difference_as_percent_of_the_mean_size": 21.4, "mean_absolute_difference_in_changes_between_members_as_percent_of_their_mean_size": 16.7}}}]}